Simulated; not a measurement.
{"title": "Ordered monolayers of R–COOH (R = octyl) on bare wurtzite ZnO(10-10)", "method": "Plane-wave PAW DFT in VASP 6.6.1, at 0 K with no vibrations. rev-vdW-DF2 relaxed the structures, and r²SCAN+rVV10, optB88-vdW and BEEF-vdW are single points on those. The three vdW-DFs use VASP's recommended PAW datasets at 500 eV, and r²SCAN+rVV10 harder ones at 600 eV. The single points have real-space projectors, a dipole correction and on a metal a finer mesh of k-points than the relaxations. Smearing is Gaussian, of 0.15 eV on a metal and otherwise 0.03, and energies are extrapolated to none. At each density, rigid molecules with extended chains were packed from random starts, the learned potential PET-MAD-S with D3 relaxed and varied the best of those, and DFT relaxed the lowest few. The free molecule is the lowest of up to four conformers, with its chain extended. A second search on the potential began from the lowest arrangements of the heads and their protons that it had found with ethyl tails.", "known_errors": "This kind of calculation missed our marks against measured monolayers, each of which was compared at its measured density, or else at the one with the lowest energy per molecule. For 33 layers the change of work function was off by 0.5 to 0.6 eV (69 to 87%, by the functional), mostly too negative, which is about as poor as guessing one value. Only 8 of those were measured from a clean face, and there rev-vdW-DF2 was off by 0.4 eV (56%). The tilts of 22 were off by 23° (109%), mostly too large. The thicknesses of 13 were off by 18%, and the densities of 18 by 19%, both mostly too small. The energies are unchecked. A second, harder search of 55 random layers found a packing over 0.1 eV lower for 3 of them, by up to 0.3 eV (16%). It moved their changes of work function, which depend strongly on the packing, by about 0.14 eV (12%) on average, and by up to 1.6 eV. Finer k-points moved 16 layers' energies by at most 0.02 eV (0.3% on average). The layer is a perfect crystal with at most three molecules in its cell, on a flat face. So small a cell can space the heads unevenly, which overstates a layer's crowding. A real layer has disordered chains, domains and pinholes, and may rebuild the face, as thiolates do on Cu, Ag and Au by binding adatoms. The search started from the stated form of the head, with acidic protons free to move, so another form may be lower. No barrier to forming the layer, or to its falling apart, was calculated. The energies leave out the entropy that a gas loses on binding, and any solvent, so they don't by themselves say which density forms. ", "face": {"name": "bare wurtzite ZnO(10-10)", "made": "The slab was cut from the bulk crystal, with 4 bilayers, of which the lowest 2 are held. Its back is bare and relaxed. It keeps the lattice constants of r²SCAN+rVV10, and was relaxed again in each layer's own cell."}, "molecule": {"formula": "C₉H₁₈O₂", "smiles": "OC(=O)CCCCCCCC", "R": "octyl"}, "equation": "R–COOH → RCOO* + H*", "notation": "* marks what is on the face, and a negative energy is downhill from the clean face and the gas. The H* is on one of the face's anions. A tilt is from the face's normal, and the thickness runs from the clean face's highest atom to each molecule's highest, both other than H, and is averaged over the cell's molecules. The change of work function is that of the vacuum level over the face, against that under the slab. It leaves out band bending.", "layers": [{"molecules_per_nm²": 4.47, "area_per_molecule_Å²": 22.3, "molecules_in_the_cell": 3, "k_points": "2×3", "energy_of_the_equation_per_molecule_eV": {"rev-vdW-DF2": -2.54, "r²SCAN+rVV10": -2.71, "optB88-vdW": -2.93, "BEEF-vdW": -2.32}, "energy_per_area_in_rev-vdW-DF2_eV_per_nm²": -11.4, "change_of_work_function_eV": {"rev-vdW-DF2": -0.68, "r²SCAN+rVV10": -0.6, "optB88-vdW": -0.67, "BEEF-vdW": -0.52}, "tilt_of_each_tail_degrees": [37, 36, 36], "thickness_Å": 10.9, "gauche_bonds_within_the_cell's_tails": 0, "each_molecule's_bonds_to_the_face_Å": ["O–Zn 1.94", "O–Zn 1.93", "O–Zn 1.99, O–Zn 2.00"], "packings_relaxed_with_the_potential": 477, "DFT's_other_packings_above_it_eV_per_molecule": [0.0, 0.03, 0.04]}, {"molecules_per_nm²": 3.98, "area_per_molecule_Å²": 25.1, "molecules_in_the_cell": 2, "k_points": "2×3", "energy_of_the_equation_per_molecule_eV": {"rev-vdW-DF2": -2.63, "r²SCAN+rVV10": -2.8, "optB88-vdW": -3.01, "BEEF-vdW": -2.43}, "energy_per_area_in_rev-vdW-DF2_eV_per_nm²": -10.4, "change_of_work_function_eV": {"rev-vdW-DF2": -0.69, "r²SCAN+rVV10": -0.62, "optB88-vdW": -0.68, "BEEF-vdW": -0.55}, "tilt_of_each_tail_degrees": [41, 49], "thickness_Å": 10.0, "gauche_bonds_within_the_cell's_tails": 0, "each_molecule's_bonds_to_the_face_Å": ["O–Zn 1.94", "O–Zn 1.98, O–Zn 2.02"], "packings_relaxed_with_the_potential": 480, "DFT's_other_packings_above_it_eV_per_molecule": [0.03, 0.03]}, {"molecules_per_nm²": 2.98, "area_per_molecule_Å²": 33.5, "molecules_in_the_cell": 1, "k_points": "3×3", "energy_of_the_equation_per_molecule_eV": {"rev-vdW-DF2": -2.89, "r²SCAN+rVV10": -3.1, "optB88-vdW": -3.29, "BEEF-vdW": -2.68}, "energy_per_area_in_rev-vdW-DF2_eV_per_nm²": -8.6, "change_of_work_function_eV": {"rev-vdW-DF2": -0.78, "r²SCAN+rVV10": -0.73, "optB88-vdW": -0.78, "BEEF-vdW": -0.69}, "tilt_of_each_tail_degrees": [56], "thickness_Å": 7.8, "gauche_bonds_within_the_cell's_tails": 0, "each_molecule's_bonds_to_the_face_Å": ["O–Zn 1.99, O–Zn 2.04"], "packings_relaxed_with_the_potential": 229, "DFT's_other_packings_above_it_eV_per_molecule": [0.05, 0.09]}], "between_the_densities": {"molecules_per_nm²_with_the_lowest_energy_per_molecule": {"rev-vdW-DF2": 2.98, "r²SCAN+rVV10": 2.98, "optB88-vdW": 2.98, "BEEF-vdW": 2.98}, "one_density_is_within_0.05_eV_of_the_lowest_in_every_method": true, "energy_of_each_added_molecule_eV": {"from 2.98 to 3.98 per nm²": {"rev-vdW-DF2": -1.8, "r²SCAN+rVV10": -1.9, "optB88-vdW": -2.2, "BEEF-vdW": -1.7}, "from 3.98 to 4.47 per nm²": {"rev-vdW-DF2": -1.8, "r²SCAN+rVV10": -1.9, "optB88-vdW": -2.2, "BEEF-vdW": -1.5}}, "note": "An added molecule's energy is a small difference between two layers, which magnifies their errors several times."}, "structure_of_one_layer": {"molecules_per_nm²": 4.47, "cell_Å": [[-9.677, 5.196, 0.0], [-3.226, -5.196, 0.0], [0.0, 0.0, 42.0]], "atoms_Å": ["Zn -11.30 0.16 1.34 held", "O -8.07 1.97 1.00 held", "Zn -9.68 2.58 1.82 held", "O -9.68 4.54 1.96 held", "Zn -9.68 5.18 3.88 held", "O -9.67 1.94 3.77 held", "Zn -8.06 2.56 4.68 held", "O -11.29 -0.67 4.76 held", "Zn -11.29 -0.04 6.66", "O -8.05 1.95 6.59", "Zn -9.68 2.57 7.54", "O -9.69 4.56 7.61", "Zn -9.60 5.13 9.54", "O -9.68 1.93 9.39", "Zn -8.10 2.60 10.41", "O -11.27 -0.69 10.46", "Zn -8.07 0.16 1.34 held", "O -4.84 1.97 1.00 held", "Zn -6.45 2.58 1.82 held", "O -9.68 -0.66 1.96 held", "Zn -9.68 -0.02 3.88 held", "O -6.45 1.94 3.77 held", "Zn -4.84 2.56 4.68 held", "O -8.06 -0.67 4.76 held", "Zn -8.07 -0.02 6.64", "O -4.83 1.94 6.61", "Zn -6.44 2.55 7.59", "O -9.66 -0.67 7.59", "Zn -9.77 -0.04 9.48", "O -6.42 1.95 9.51", "Zn -8.06 -2.71 10.54", "O -8.05 -0.68 10.40", "Zn -4.84 0.16 1.34 held", "O -4.84 -3.22 1.00 held", "Zn -6.45 -2.62 1.82 held", "O -6.46 -0.66 1.96 held", "Zn -6.45 -0.02 3.88 held", "O -6.45 -3.26 3.77 held", "Zn -4.84 -2.64 4.68 held", "O -4.84 -0.67 4.76 held", "Zn -4.83 -0.05 6.64", "O -4.83 -3.24 6.61", "Zn -6.45 -2.67 7.60", "O -6.46 -0.68 7.59", "Zn -6.45 -0.01 9.42", "O -6.42 -3.26 9.53", "Zn -4.81 -2.72 10.53", "O -4.85 -0.70 10.38", "Zn -1.62 0.16 1.34 held", "O -11.29 1.97 1.00 held", "Zn -3.23 -2.62 1.82 held", "O -3.23 -0.66 1.96 held", "Zn -3.23 -0.02 3.88 held", "O -3.22 -3.26 3.77 held", "Zn -11.29 2.56 4.68 held", "O -1.61 -0.67 4.76 held", "Zn -1.61 -0.03 6.65", "O -11.30 1.95 6.58", "Zn -3.21 -2.68 7.61", "O -3.23 -0.67 7.61", "Zn -3.21 -0.05 9.48", "O -3.18 -3.27 9.51", "Zn -1.55 -2.76 10.54", "O -1.62 -0.74 10.43", "O -4.19 -2.92 12.36", "C -4.35 -3.95 13.11", "O -4.97 -5.00 12.79", "C -3.73 -3.90 14.49", "C -3.28 -2.54 15.02", "C -2.75 -2.68 16.45", "C -2.28 -1.38 17.09", "C -1.78 -1.57 18.53", "C -1.32 -0.28 19.20", "C -0.81 -0.50 20.63", "C -0.36 0.79 21.31", "H -4.44 -4.38 15.18", "H -2.86 -4.59 14.44", "H -2.51 -2.11 14.36", "H -4.13 -1.84 15.00", "H -1.92 -3.42 16.47", "H -3.55 -3.12 17.09", "H -3.10 -0.64 17.08", "H -1.47 -0.94 16.48", "H -2.59 -2.03 19.13", "H -0.95 -2.31 18.53", "H -0.51 0.18 18.60", "H -2.15 0.45 19.21", "H -1.62 -0.97 21.23", "H 0.02 -1.22 20.61", "H -1.19 1.51 21.38", "H 0.45 1.28 20.74", "H 0.02 0.61 22.33", "O -7.82 -2.86 12.45", "C -8.08 -3.91 13.15", "O -8.56 -4.98 12.69", "C -7.76 -3.86 14.63", "C -7.31 -2.51 15.19", "C -6.86 -2.65 16.64", "C -6.41 -1.35 17.30", "C -5.92 -1.54 18.73", "C -5.47 -0.25 19.42", "C -4.99 -0.46 20.85", "C -4.54 0.83 21.53", "H -8.65 -4.25 15.17", "H -6.97 -4.62 14.77", "H -6.50 -2.10 14.57", "H -8.14 -1.78 15.13", "H -6.02 -3.38 16.69", "H -7.67 -3.10 17.25", "H -7.25 -0.62 17.28", "H -5.60 -0.89 16.69", "H -6.73 -2.00 19.33", "H -5.09 -2.26 18.74", "H -4.66 0.22 18.82", "H -6.31 0.48 19.41", "H -5.80 -0.93 21.44", "H -4.15 -1.19 20.84", "H -5.37 1.55 21.60", "H -3.73 1.32 20.95", "H -4.16 0.65 22.55", "O -11.67 -3.66 12.06", "C -12.73 -3.57 12.79", "O -13.88 -3.22 12.38", "C -12.53 -3.84 14.26", "C -11.95 -2.56 14.91", "C -11.52 -2.77 16.36", "C -11.00 -1.48 17.00", "C -10.50 -1.68 18.44", "C -10.03 -0.39 19.11", "C -9.54 -0.60 20.54", "C -9.07 0.69 21.21", "H -13.48 -4.12 14.73", "H -11.80 -4.67 14.37", "H -11.09 -2.22 14.31", "H -12.71 -1.76 14.85", "H -10.74 -3.55 16.40", "H -12.37 -3.16 16.95", "H -11.81 -0.72 17.00", "H -10.18 -1.07 16.39", "H -11.31 -2.14 19.04", "H -9.68 -2.42 18.43", "H -9.22 0.06 18.50", "H -10.86 0.34 19.11", "H -10.35 -1.06 21.14", "H -8.71 -1.34 20.53", "H -9.89 1.42 21.27", "H -8.25 1.16 20.64", "H -8.71 0.51 22.23", "H -1.67 -0.34 11.40", "H -8.05 -0.24 11.29", "H -4.98 -0.32 11.34"]}, "run_times": ["rev-vdW-DF2 relaxation of a molecule in VASP, with the learned potential PET-MAD-S choosing the steps, 2 runs (29 atoms): 282 to 550 s each on 32 vCPUs (AMD EPYC, Intel Xeon).", "single points of a molecule in VASP, in rev-vdW-DF2, optB88-vdW, BEEF-vdW (29 atoms): 417 s on 32 vCPUs (AMD EPYC).", "single points of a molecule in VASP, in r²SCAN+rVV10 (29 atoms): 352 s on 32 vCPUs (AMD EPYC).", "search over packings with the learned potential PET-MAD-S and D3, 12 runs (70 to 151 atoms): 571 to 2,028 s each on 32 vCPUs (AMD EPYC, Intel Xeon).", "rev-vdW-DF2 relaxation in VASP, with the learned potential PET-MAD-S choosing the steps, 14 runs (61 to 151 atoms): 271 to 1,815 s each on 32 vCPUs (AMD EPYC, Intel Xeon).", "single points in VASP, in rev-vdW-DF2, optB88-vdW, BEEF-vdW, 4 runs (61 to 151 atoms): 458 to 1,848 s each on 32 vCPUs (AMD EPYC).", "single points in VASP, in r²SCAN+rVV10, 6 runs (32 to 151 atoms): 625 to 2,526 s each on 32 vCPUs (AMD EPYC, Intel Xeon).", "single points in VASP, in rev-vdW-DF2, with spin, 3 runs (61 to 151 atoms): 284 to 1,714 s each on 32 vCPUs (AMD EPYC).", "rev-vdW-DF2 relaxation in VASP, with the learned potential PET-MAD-S choosing the steps, 6 runs (32 to 48 atoms): 331 to 1,199 s each on 16 vCPUs (AMD EPYC).", "single points in VASP, in rev-vdW-DF2, optB88-vdW, BEEF-vdW, 2 runs (32 to 48 atoms): 1,223 to 1,798 s each on 16 vCPUs (AMD EPYC).", "search over packings with the learned potential PET-MAD-S and D3, 6 runs (43 to 61 atoms): 172 to 393 s each on 16 vCPUs (AMD EPYC, Intel Xeon)."]}